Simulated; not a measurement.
{"property": "ideal tensile strength", "host": "Cu", "host_structure": "fcc", "load": "tension along [1 1 0]", "guest": "Ta on 1 of 16 Cu sites", "cell": "Cu15Ta", "series": ["The ideal strength of fcc Cu in tension along [1 1 0], with a guest on 1 of 16 Cu sites", "The ideal strength of fcc Cu in tension along [1 1 0], by its share of Ta on Cu sites"], "definition": "The crystal is stretched along [1 1 0], which is z, with its atoms and the other five stresses relaxed. The x axis is along [0 0 1]. The guests form an ordered, neutral superlattice, whether or not so much would dissolve. Its planes of guests can set the peak, so a random solution's strength may be quite different. The ideal strength is the first peak of the true stress against the engineering strain, along a path that keeps the cell's periodicity and the symmetry that the load leaves. It is an upper bound for a crystal with no defects, and real ones usually fail far below it.", "method": "r²SCAN, PBEsol and RPBE each relaxed the crystal and followed its own path, in VASP 6.6.1 (a patched build), in a cell of 16 atoms with 729 k-points and Methfessel–Paxton smearing of 0.5 eV. All values are from plane waves to 600 eV and the PAW datasets Cu_GW and Ta_sv_GW. Stresses were corrected for the basis's Pulay stress. An optimiser of ours relaxed whatever the load's symmetry leaves free, until what was left should change the stress by about 1% or 0.02 GPa, though a point, even the peak, can be some 6% high where the crystal is about to give way. The highest point was then nudged, within that symmetry, and relaxed again more tightly. A fall of under 2% or 0.12 GPa isn't counted as a peak. The peak is the highest calculated point, so its strain can be off by half a step, and its stress can be about 2% low. The runs had no spin, and at the highest stress a start from parallel moments found no lower state. With no load, the cell was also relaxed from a shake, which found nothing over 0.015 eV lower. The pure host's path, on its own usual k-mesh, was tested near its highest stress, and further back if it was unstable there. The test took the phonons by finite displacements (Phonopy), at the 32 wavevectors of a supercell of 32 atoms with 288 k-points, and long waves in every direction from the elastic constants under that stress. It misses instabilities at other wavevectors, and any that has healed by that strain. Wavevectors are in the conventional cell's reciprocal vectors. There is no spin–orbit coupling, zero-point motion or temperature.", "known_errors": "Values of this sort haven't been checked against measurements. In a sample of cases, a finer k-mesh with less smearing moved most peaks by under 1%, but several metals' by up to 7%. Where a curve pauses, the mesh can also decide whether that pause counts as the first peak, and so change the value severalfold. Single points in a second code, our DFT code, on the same structures gave most peak stresses within 2%, and all over 1 GPa within 6%. A metal's first slope is less certain than its peak. In tests of a metal with a guest, the finer mesh moved changes from the pure host of under 20% by up to 2 percentage points, so a smaller change means little.", "peak_stress_GPa": {"r2SCAN": 4.11, "PBEsol": 4.42, "RPBE": 3.61}, "agreement": "The methods span 0.81 GPa, or 20% of their mean size.", "strain_at_the_peak_percent": {"r2SCAN": 6.2, "PBEsol": 6.2, "RPBE": 6.2}, "how_the_path_ends": {"r2SCAN, PBEsol and RPBE": "The stress passes through a smooth peak."}, "earlier_instability": "Whether a distortion that the path forbids sets in earlier wasn't tested. In r²SCAN, in the pure host, no tested phonon or long wave is clearly unstable at a strain of 6.2%, where the stress is 98% of its highest.", "pure_host_peak_stress_on_the_same_k_points_GPa": {"r2SCAN": 5.43, "PBEsol": 5.67, "RPBE": 4.43}, "change_from_the_pure_host_percent": {"r2SCAN": -24.4, "PBEsol": -22.1, "RPBE": -18.4}, "agreement_on_the_change": "The methods agree on the sign. They span 6 percentage points, or 28% of their mean size.", "unstrained_crystal": {"space_group": "Im-3m (229)", "conventional_cell_to_which_the_indices_refer_as_a_mean_over_the_supercell": {"r2SCAN": {"a_ang": 3.623}, "PBEsol": {"a_ang": 3.612}, "RPBE": {"a_ang": 3.719}}, "volume_that_the_guest_adds_good_to_about_1_r2SCAN_ang3": 7.8, "structure_r2SCAN": {"cell_ang": [[3.623, 0.0, 5.124], [3.623, -5.124, 0.0], [3.623, 5.124, 0.0]], "atoms_ang": ["Cu 1.837 1.299 1.299", "Cu 3.623 2.562 2.562", "Cu 5.410 3.825 3.825", "Cu 1.837 -1.299 1.299", "Cu 3.623 0.000 2.526", "Cu 5.461 1.299 3.825", "Cu 3.623 2.526 0.000", "Cu 3.623 -2.562 2.562", "Cu 5.461 -1.299 3.825", "Cu 3.623 0.000 0.000", "Cu 5.410 1.299 1.299", "Cu 5.410 -3.825 3.825", "Cu 3.623 -2.526 0.000", "Cu 5.410 -1.299 1.299", "Cu 7.247 0.000 2.598", "Ta 0.000 0.000 0.000"]}}, "path_r2SCAN": {"columns": ["strain_percent", "stress_GPa", "energy_meV_per_atom", "volume_change_percent", "strain_along_x_percent", "strain_along_y_percent", "the_Cu–Cu_bond_that_stretches_most_ang"], "rows": ["0.0 | -0.01 | 0.0 | 0.0 | 0.0 | 0.0 | 2.526", "1.0 | 1.2 | 0.5 | 0.3 | -0.9 | 0.2 | 2.558", "2.5 | 2.61 | 2.6 | 0.6 | -2.4 | 0.5 | 2.608", "5.0 | 3.94 | 8.7 | 1.0 | -5.1 | 1.3 | 2.692", "6.2 | 4.11 | 12.3 | 1.1 | -6.6 | 1.8 | 2.734", "7.5 | 3.96 | 15.8 | 1.2 | -8.2 | 2.5 | 2.775"]}, "path_PBEsol_strain_percent_and_stress_GPa": "0.0 0.03; 1.0 1.26; 2.5 2.72; 5.0 4.22; 5.6 4.34; 6.2 4.42; 7.5 4.31; 10.0 2.85", "path_RPBE_strain_percent_and_stress_GPa": "0.0 0.06; 1.0 1.02; 2.5 2.22; 5.0 3.35; 6.2 3.61; 6.8 3.6; 7.5 3.6; 8.1 3.51; 8.8 3.36; 10.0 2.65", "at_the_highest_stress_r2SCAN": {"space_group": "Fmmm (69)", "stresses_xx_yy_zz_yz_xz_xy_GPa_tension_positive": [0.0, 0.01, 4.11, 0.0, 0.0, 0.0], "bonds_in_the_cell_with_their_lengths_unstrained_and_here_ang": ["2 Cu–Cu: 2.53 to 2.73", "4 Cu–Cu: 2.60 to 2.79", "4 Cu–Cu: 2.56 to 2.72", "4 Cu–Cu: 2.53 to 2.66", "2 Cu–Ta: 2.60 to 2.71", "2 Cu–Cu: 2.53 to 2.59", "4 Cu–Cu: 2.56 to 2.61", "7 more sets", "8 Cu–Cu: 2.56 to 2.53", "8 Cu–Cu: 2.60 to 2.55", "8 Cu–Cu: 2.53 to 2.48"], "structure": {"cell_ang": [[3.386, 0.0, 5.445], [3.386, -5.218, 0.0], [3.386, 5.218, 0.0]], "atoms_ang": ["Cu 1.727 1.327 1.393", "Cu 3.386 2.609 2.722", "Cu 5.045 3.891 4.052", "Cu 1.727 -1.327 1.393", "Cu 3.386 0.000 2.734", "Cu 5.114 1.327 4.052", "Cu 3.386 2.594 0.000", "Cu 3.386 -2.609 2.722", "Cu 5.114 -1.327 4.052", "Cu 3.386 0.000 0.000", "Cu 5.045 1.327 1.393", "Cu 5.045 -3.891 4.052", "Cu 3.386 -2.594 0.000", "Cu 5.045 -1.327 1.393", "Cu 6.772 0.000 2.710", "Ta 0.000 0.000 0.000"]}}, "run_times": ["r²SCAN relaxation of the crystal, in VASP, 2 runs (1 atoms): 19 to 227 s each on 16 vCPUs (AMD EPYC).", "r²SCAN relaxations of the crystal with its guest, in VASP (16 atoms): 1,525 s on 32 vCPUs (Intel Xeon).", "r²SCAN relaxations along the path, in VASP, 4 runs (16 atoms): 1,427 to 2,334 s each on 32 vCPUs (AMD EPYC, Intel Xeon).", "r²SCAN relaxations along the path, in VASP, 3 runs (1 atoms): 494 to 1,448 s each on 16 vCPUs (AMD EPYC).", "r²SCAN phonons and stiffness of the unstrained crystal, in VASP (32 atoms): 7,975 s on 32 vCPUs (AMD EPYC).", "r²SCAN phonons and stiffness of the strained crystal, in VASP (32 atoms): 3,327 s on 32 vCPUs (AMD EPYC).", "r²SCAN single point at the peak, and a trial of moments, in VASP (16 atoms): 1,065 s on 32 vCPUs (AMD EPYC).", "PBEsol relaxation of the crystal, in VASP (16 atoms): 212 s on 32 vCPUs (AMD EPYC).", "PBEsol relaxations along the path, in VASP, 4 runs (16 atoms): 257 to 1,819 s each on 32 vCPUs (AMD EPYC, Intel Xeon).", "PBEsol relaxation of the crystal, in VASP (1 atoms): 31 s on 16 vCPUs (AMD EPYC).", "PBEsol relaxations along the path, in VASP (1 atoms): 369 s on 16 vCPUs (AMD EPYC).", "RPBE relaxation of the crystal, in VASP (16 atoms): 400 s on 32 vCPUs (AMD EPYC).", "RPBE relaxations along the path, in VASP, 6 runs (16 atoms): 1,390 to 2,414 s each on 32 vCPUs (AMD EPYC, Intel Xeon).", "RPBE relaxation of the crystal, in VASP (1 atoms): 19 s on 16 vCPUs (AMD EPYC).", "RPBE relaxations along the path, in VASP (1 atoms): 271 s on 16 vCPUs (AMD EPYC)."]}